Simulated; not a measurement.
{"formula": "ScPt5Sb", "space_group": "P4/mmm", "property": "plasma frequency and Fermi velocity", "method": {"name": "r²SCAN", "program": "The DFT code and BoltzTraP2 26.3.1", "known_error": "In our tests on 28 metals, its plasma frequencies missed the measured ones by 13% in the median and were mostly too high, most of all in the magnets Fe and FeSn, at 1.7 and 2.6 times the measured."}, "notes": ["BoltzTraP2 interpolated the bands from 1014 irreducible k-points. The sums over the Fermi surface are at 300 K, without spin–orbit coupling. The plasma frequency is Drude's, unscreened. All electrons are taken to have one mean free path λ, which isn't calculated. Correlations that make electrons heavier are left out."], "structure": {"cell": {"a": 4.025, "c": 7.475}, "sites": [["Sc", "1a", 0, 0, 0], ["Pt", "1c", 0.5, 0.5, 0], ["Pt", "4i", 0, 0.5, 0.2618], ["Sb", "1d", 0.5, 0.5, 0.5]], "relaxed_in": "r²SCAN", "starting_structure": "a guess, made by putting other elements into another crystal's structure, and relaxing or resizing it with learned potentials"}, "values": {"plasma_frequency_eV": 2.46, "rms_fermi_velocity_1e5_m_per_s": 5.66, "resistivity_times_mean_free_path_1e-16_ohm_m2": 51.8, "lowest_plasma_frequency_eV": 2.2, "highest_plasma_frequency_eV": 2.9, "resistivity_times_mean_free_path_along_best_axis_1e-16_ohm_m2": 41.5, "resistivity_times_mean_free_path_along_worst_axis_1e-16_ohm_m2": 59.2}, "ground_state": {"method": "r²SCAN", "program": "dft", "energy_above_hull_meV_per_atom": 0, "magnetic_order": "none"}, "notes_on_the_results": {"notes": ["The plasma frequency is 2.20 eV in the ab plane and 2.90 along c, with a root mean square of 2.46. On their own k-mesh, these sums have 0.12 states per eV and atom at the Fermi level.", "The resistivity times λ is 59.2 × 10⁻¹⁶ Ω m² in the ab plane and 41.5 along c, with a harmonic mean of 51.8."]}, "run_times": {"this_property": ["r²SCAN single point with band energies, 2 runs (7 atoms, 384 k-points): 16 s (bands at 72 k-points) and 22 s (bands at 168 k-points) on 4 vCPUs (AMD EPYC).", "r²SCAN single point with band energies, 5 runs (7 atoms, 384 k-points): from 8 s (bands at 320 k-points) to 21 s (bands at 1,014 k-points) on 16 vCPUs (AMD EPYC), summing to 71 s.", "BoltzTraP2, band interpolation and Boltzmann transport, 4 runs (7 atoms, 5 bands): from 6 s (72 irreducible k-points) to 13 s (1,014 irreducible k-points) on 4 vCPUs (AMD EPYC), summing to 37 s.", "Together these used 24 vCPU-minutes."]}}